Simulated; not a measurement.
{"property": "segregation of a dopant, solute or vacancy to a planar fault", "host": "InAs", "host_structure": "zinc-blende", "fault": "antiphase boundary on (1 1 0)", "guest": "N on a site of As, neutral", "series": ["Guests on sites of As at the antiphase boundary on (1 1 0) in zinc-blende InAs"], "definition": "A segregation energy is that of the cell with the guest at a site, less that with it at the reference, 7.6 Å from the fault's middle. A negative one means that the fault binds the guest. The two elements change places across the boundary, so that as built like atoms bond, as many of each. As the clean fault relaxed, its two sides moved 0.6 Å sideways from the ideal structure's. The record is for this charge alone, which needn't be the stable one.", "method": "r²SCAN, with plane waves and PAW, in a fixed periodic cell of 128 sites, in which the faults lie 17 Å apart and the guest 10.6 Å from its images. The learned potential PET-MAD, which knows no charge, relaxed 16 starts, with the guest or its neighbours pushed off each site. r²SCAN relaxed every atom, from each ideal site, shaken and without symmetry. The plane waves faded out smoothly about a cutoff of 510 eV, with Gaussian smearing of 0.01 eV, and energies are taken to zero width. The k-mesh was 2×2×1, shifted off Γ. The DFT code's search for lower electronic states ran on each final structure, and included magnetic ones. HSE06 and PBEsol repeated the main sites as single points on r²SCAN's structures, at 480 and 480 eV. The structures were scaled by 0.996 for PBEsol, which brings the pure host to that functional's own volume. There is no spin–orbit coupling, and no vibration or temperature. Neighbours are listed out to 3.23 Å, or to 1.22 times the nearest one's distance if that is more.", "known_errors": "No segregation energy has been checked against a measurement. Wider or longer cells moved ten guests' energies by 0.003 eV (3%) on average, and at most by 0.019. A search with about three times the starts, and harder shakes, changed one of 32 cases drawn at random by over 0.01 eV: an interstitial H, by 0.08. None of those guests had a lone pair.", "doubts": ["Some of these results are doubtful; see the notes after them."], "segregation_energy_on_the_site_nearest_the_fault's_middle_eV": {"r2SCAN": 0.253, "HSE06": 0.215, "PBEsol": 0.191}, "agreement": "The methods agree on the sign. They span 0.062, or 28% of their mean size.", "lowest_site_near_the_fault": {"height_ang": -3.3, "segregation_energy_eV": {"r2SCAN": -0.173, "HSE06": -0.18, "PBEsol": -0.158}}, "sites": [{"height_ang": -1.09, "segregation_energy_eV": {"r2SCAN": 0.253, "HSE06": 0.215, "PBEsol": 0.191}, "r2SCAN": {"without_the_guest": {"neighbours_ang": "1 As at 2.455, 2 In at 2.674, 1 In at 2.696", "bader_charge_e": -0.57}, "neighbours_ang": "1 As at 1.978, 1 In at 2.291, 2 In at 2.297", "move_off_the_site_ang": 0.06, "bader_charge_e": -1.36, "gap_on_a_mesh_that_misses_the_band_edges_eV": 0.94}}, {"height_ang": -3.3, "segregation_energy_eV": {"r2SCAN": -0.173, "HSE06": -0.18, "PBEsol": -0.158}, "r2SCAN": {"without_the_guest": {"neighbours_ang": "1 In at 2.636, 3 In at 2.642", "bader_charge_e": -0.85}, "neighbours_ang": "1 In at 2.230, 2 In at 2.247, 1 In at 2.257", "move_off_the_site_ang": 0.01, "bader_charge_e": -1.44, "gap_on_a_mesh_that_misses_the_band_edges_eV": 1.02}}, {"height_ang": -5.38, "segregation_energy_eV": {"r2SCAN": 0.044}, "r2SCAN": {"without_the_guest": {"neighbours_ang": "2 In at 2.645, 1 In at 2.651, 1 In at 2.658", "bader_charge_e": -0.84}, "neighbours_ang": "4 In at 2.257", "move_off_the_site_ang": 0.05, "bader_charge_e": -1.44, "gap_on_a_mesh_that_misses_the_band_edges_eV": 0.96}}, {"height_ang": -7.61, "role": "the reference", "stands_at_eV": 0.0, "r2SCAN": {"without_the_guest": {"neighbours_ang": "1 In at 2.640, 3 In at 2.647", "bader_charge_e": -0.84}, "neighbours_ang": "1 In at 2.247, 1 In at 2.253, 2 In at 2.260", "move_off_the_site_ang": 0.03, "bader_charge_e": -1.44, "gap_on_a_mesh_that_misses_the_band_edges_eV": 0.97}}], "relaxation_volume_at_the_reference_from_the_cell's_pressure_r2SCAN_ang3": -33.3, "clean_fault_r2SCAN": {"energy_mJ_per_m2": 436, "expansion_along_the_normal_ang": 0.04, "volume_for_each_site_ang3": 28.57}, "perfect_crystal_r2SCAN": {"space_group": "F-43m (216)", "unstrained_cell_to_which_the_indices_refer": {"a_ang": 6.109, "b_ang": 6.109, "c_ang": 6.109, "alpha": 90.0, "beta": 90.0, "gamma": 90.0}, "bulk_modulus_at_fixed_shape_and_sites_GPa": 57, "unstrained_gap_eV": 0.09}, "structures_r2SCAN": {"about": "The atoms are those nearest the guest, in Å from it, with z along the fault's normal.", "cell_ang": [[8.64, -6.109, 0.0], [8.64, 6.109, 0.0], [0.0, 0.0, 34.639]], "at_a_height_of_-1.09_ang": ["N 0.000 0.000 0.000", "As 0.000 0.934 1.743", "In 0.000 1.358 -1.846", "In -1.825 -1.393 0.057", "In 1.825 -1.393 0.057", "In -2.137 2.626 2.011", "In 2.136 2.626 2.011", "In 0.000 -0.536 4.103", "As 0.000 0.023 -4.188", "As -2.125 -2.917 -2.145", "As 2.125 -2.917 -2.145", "As 4.212 -0.045 -0.026", "As -4.212 -0.045 -0.026", "As 2.098 3.017 -2.175", "As -2.098 3.017 -2.175", "In 2.082 -3.356 2.055", "In -2.082 -3.356 2.055"], "at_the_reference": ["N 0.000 0.000 0.000", "In -0.001 1.311 1.825", "In 0.001 1.302 -1.838", "In 1.850 -1.297 0.042", "In -1.850 -1.297 0.041", "As -0.002 0.008 4.156", "As -2.110 2.965 -2.039", "As 2.111 2.965 -2.039", "As 2.107 -2.984 -2.034", "As -2.106 -2.984 -2.034", "As 0.001 -0.003 -4.191", "As 2.107 -2.974 2.133", "As -2.109 -2.973 2.133", "As 2.106 2.968 2.151", "As -2.107 2.968 2.151", "As 4.230 -0.016 -0.015", "As -4.230 -0.015 -0.015"]}, "notes_on_the_results": {"doubts": ["The two farthest sites differ by 0.044 eV, or 17% of the largest energy near the fault, so the reference is that uncertain."]}, "run_times": ["r²SCAN relaxation of the perfect crystal, in the DFT code (2 atoms): 10 s on 8 vCPUs (AMD EPYC).", "a search of a boundary's structures on the learned potential PET-MAD (32 atoms): 30 s on 16 vCPUs (AMD EPYC).", "r²SCAN relaxation of a fault, with single points of it and of the perfect crystal, in the DFT code (32 atoms): 606 s on 16 vCPUs (AMD EPYC 9755).", "a search of a guest's sites and forms on the learned potential PET-MAD (128 atoms): 48 s on 16 vCPUs (Intel Xeon).", "r²SCAN runs of the wide cell without a guest, in the DFT code, 2 runs (128 atoms): 40 to 507 s each on 16 vCPUs (Intel Xeon).", "r²SCAN relaxation and single point of a guest at one site, in the DFT code, 4 runs (128 atoms): 402 to 1,642 s each on 16 vCPUs (AMD EPYC, Intel Xeon).", "HSE06 single points on r²SCAN's structures, in the DFT code (128 atoms): 2,393 s on 32 vCPUs (Intel Xeon).", "PBEsol search for the perfect crystal's volume, in the DFT code (2 atoms): 4 s on 8 vCPUs (AMD EPYC).", "PBEsol single points on r²SCAN's structures, in the DFT code, 3 runs (128 atoms): 334 to 393 s each on 16 vCPUs (Intel Xeon, Intel Xeon 6975P-C)."]}